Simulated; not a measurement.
{"formula": "La2GeWO8", "space_group": "I-4", "property": "lattice thermal conductivity", "of": {"temperature_K": 300}, "method": {"name": "harmonic phonons by finite displacements in r²SCAN", "program": "Our DFT code for the forces and phonopy 4.13 for the interpolation, with our own scripts for the force constants and sums", "known_error": "In our tests of r²SCAN, 11 of 136 crystals with a measured structure had an imaginary mode, and in 7 crystals whose lowest mode was at 20i to 73i cm⁻¹, VASP's lay within 9 cm⁻¹ of it."}, "notes": ["Wavevectors q are in the reciprocal axes of the conventional cell.", "The values leave out spin–orbit coupling.", "The remaining notes are on the crystal's structure and ground state.", "In a wide-gap oxide of Ti, V, Nb, Ta, Mo or W, the gap in r²SCAN is typically 0 to 15% below the measured edge of absorption, by our tests."], "caution": "Some of these results are doubtful; see the notes after them.", "values": {"conductivity_W_per_m_K": null}, "structure": {"cell": {"a": 5.301, "c": 11.676}, "sites": [["La", "2a", 0, 0, 0], ["La", "2c", 0, 0.5, 0.25], ["Ge", "2b", 0, 0, 0.5], ["W", "2d", 0, 0.5, 0.75], ["O", "8g", 0.1419, 0.2506, 0.8301], ["O", "8g", 0.153, 0.7652, 0.4156]], "relaxed_in": "r²SCAN", "starting_structure": "a guess, made by putting other elements into another crystal's structure, and relaxing or resizing it with learned potentials"}, "ground_state": {"method": "r²SCAN", "program": "our DFT code", "energy_above_hull_meV_per_atom": 0, "magnetic_order": "none"}, "notes_on_the_results": {"notes": ["No conductivity was calculated, since the Boltzmann equation needs every phonon to be real.", "There are imaginary modes at 1 of the 4 wavevectors that were calculated. The lowest calculated mode is 55i cm⁻¹ at q = (1/2, 0, 1/2). It has 53% of its kinetic energy on W, 31% on O and 11% on La. O moves furthest. So the crystal would distort at 0 K, unless zero-point motion prevents it. Heat can make such a structure stable, which harmonic phonons can't show."]}, "run_times": {"this_property": ["Our DFT code, r²SCAN single point, 85 runs: from 13 s (12 atoms, 72 k-points) to 46 s (24 atoms, 36 k-points) on 4 vCPUs (AMD EPYC), summing to 46 min.", "Our DFT code, r²SCAN DFPT permittivity and Born charges with their ground state (12 atoms, 75 k-points, further k-points of its own for the field's response): 12 s on 16 vCPUs (AMD EPYC).", "phonopy, phonon spectrum and thermal properties from given force constants (12 atoms): 7 s on 4 vCPUs (AMD EPYC).", "phonopy, phonon density of states from given force constants (12 atoms): 4 s on 4 vCPUs (AMD EPYC).", "Together these used 3.2 vCPU-hours."]}}